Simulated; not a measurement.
{"step": "Mo(NH2)(OH)* + H* → Mo(NH2)* + H2O*", "face": "β-Mo₂N(001)", "method": "r²SCAN+rVV10 single points in two plane-wave PAW programs, our DFT code and VASP 6.6.1 (at 600 eV, mostly on its GW or hard potentials, with real-space projectors and from a rough start in RPBE), on a saddle and the minima on its two sides, as rev-vdW-DF2 made them from a learned potential's path. They share the slab of 108 atoms, the k-mesh and the smearing. Both values are without spin, so that they can be compared. rev-vdW-DF2 found no moment at the saddle, though r²SCAN may have a lower, magnetic state. The minima needn't be the lowest states of the reactants and products, and a star marks what is adsorbed. This tests the programs, and says nothing of the functional's own error.", "bonded": {"before": "Mo to 5 Mo and 1 N; N to 1 Mo; O to 1 Mo; H to 4 Mo", "top": "Mo to 5 Mo and 1 N; N to 1 Mo; O to 1 Mo; H to 2 Mo", "after": "Mo to 5 Mo and 1 N; N to 1 Mo; O to 1 Mo"}, "top_above_the_minimum_before_it_eV": {"our DFT code": 1.426, "VASP": 1.429, "difference": "0.003 eV, 0.2% of their mean size"}, "top_above_the_minimum_after_it_eV": {"our DFT code": 0.573, "VASP": 0.572, "difference": "0.001 eV, 0.2% of their mean size"}, "run_times": ["r²SCAN+rVV10 single point on a slab in our DFT code, with a search for lower electronic states, 3 runs (115 atoms): 482 to 670 s each on 16 vCPUs (Intel Xeon)."]}